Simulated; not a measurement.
{"formula": "La3MnAlSe7", "space_group": "P6_3", "property": "magnetic ground state among collinear orders", "method": {"name": "r²SCAN+rVV10", "program": "dft", "known_error": "On insulators without a U in our tests, it told rightly whether a magnet has a net moment or is an antiferromagnet in 124 of 135, missed measured ordered moments by 0.4 μB on average, and gave an order to 9 of 22 that really have none. Its competing phases and elements may have used any of our builds. Put on one zero, their energies agreed within 0.13 meV per atom in nine of ten, but about one magnetic run in fifty ended in another state."}, "notes": ["The moments are spins alone, and a site's is that within a sphere whose radius is about 0.4 of its atom's shortest bond.", "Without a U, the gap in r²SCAN+rVV10 of a compound with moments on an open d shell can be several times too narrow."], "caution": "Some of these results are doubtful; see the notes after them.", "structure": {"cell": {"a": 10.582, "c": 6.339}, "sites": [["La", "6c", 0.1456, 0.3749, 0], ["Mn", "2a", 0, 0, 0.2841], ["Al", "2b", "1/3", "2/3", 0.4156], ["Se", "2b", "1/3", "2/3", 0.7855], ["Se", "6c", 0.0942, 0.2391, 0.5428], ["Se", "6c", 0.0949, 0.5755, 0.2724]], "relaxed_in": "r²SCAN+rVV10", "starting_structure": "a guess, made by putting other elements into another crystal's structure, and relaxing or resizing it with learned potentials"}, "values": {"magnetic_order": "antiferromagnetic", "kind_of_order_is_decided_in_this_method": true, "net_moment_μB_per_formula_unit": 0.0, "site_moments_μB": {"Mn": [4.32, -4.32]}, "list_of_orders": [{"order": "the ground state's order (spins opposed in all of the Mn–Mn pairs at 3.20 Å and none at 10.55 Å)", "energy_meV_per_magnetic_atom": -74}, {"order": "spins opposed in all of the Mn–Mn pairs at 3.20 Å and 2/3 at 10.55 Å", "energy_meV_per_magnetic_atom": -74}, {"order": "spins opposed in half of the Mn–Mn pairs at 3.20 Å and none at 10.55 Å", "energy_meV_per_magnetic_atom": -39}, {"order": "spins opposed in half of the Mn–Mn pairs at 3.20 Å and 2/3 at 10.55 Å", "energy_meV_per_magnetic_atom": -39}, {"order": "parallel spins", "energy_meV_per_magnetic_atom": 0}]}, "ground_state": {"method": "r²SCAN+rVV10", "program": "dft", "energy_above_hull_meV_per_atom": 0}, "notes_on_the_results": {"notes": ["By their coarse meshes of k-points, the list's energies can be several meV off.", "Spins are opposed in all of the Mn–Mn pairs at 3.17 Å. The spins form alternating (001) layers, 3.2 Å apart.", "This is the lowest state found from six collinear starts. The list's distances and energies, per Mn, are from rougher runs with fewer k-points, on the structure relaxed from parallel spins. With the two compared states relaxed and with the full k-points, this state lies 77 meV per Mn below parallel spins. The list leaves out further states, from −0.6 up."]}}